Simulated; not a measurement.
{"material": "perovskite SmScO₃, stress-free", "wanted": "its energy against competing phases", "series": ["perovskite AScO₃, stress-free: A changes", "perovskite SmMO₃, stress-free: M changes"], "method": "Plane-wave PAW DFT in VASP 6.6.1 (a patched build, r10), at 0 K and without spin, in a neutral periodic cell, Sm₄Sc₄O₁₂. It has a cutoff of 600 eV, mostly the GW potentials, a correction for Pulay stress, and 16 k-points, moved a quarter of a step off Γ. The 4f shell of Sm is held in the core. The learned potential PET-MAD searched for distortions from 34 shaken starts, and PBEsol relaxed its lowest minimum. Each functional relaxed the atoms and the lattice itself, and went on downhill wherever a vibration at Γ was unstable, alone or with a strain, whose stiffness was taken from the learned potential. So only distortions with this cell's period were tried. Each other phase has its own search and relaxations, in a cell and on a k-mesh of its own. The ilmenite-type and 4H hexagonal cells had no test of their vibrations in DFT. HSE06's energies are for the r²SCAN+rVV10 structures, as PBEsol's on a fine k-mesh plus the hybrid's change from it on a coarse one.", "definitions": "A formula unit is that of the undoped host, SmScO₃, with its share of any added or missing atoms. Energies have no zero-point or thermal part, and no surfaces. A cell's framework is the bonds of the cations on Sc's sites, up to 1.3 times each one's mean length. The cell counts as its phase while it keeps most of the ideal framework's bonds, gains few others, and keeps roughly its shape, so it may be tilted, distorted, or rebuilt around a dopant. Coordinations are Hoppe's effective ones.", "known_errors": ["These energies have no check against measurements for such oxides.", "In four cases, finer k-meshes moved these energies by up to 1.5 meV per formula unit (6% of that difference), and HSE06's by up to 4 meV (1% of that one).", "The learned potential slightly favours polar forms. Of the first 135 cells that were searched again from another seed, two ended lower, by 1 and 4 meV per formula unit. "], "the ilmenite-type phase's energy over the perovskite one's, in meV per formula unit": {"r²SCAN+rVV10": 538.8, "PBEsol": 459.8, "LDA": 528.6, "methods_agree_on_the_sign": "yes"}, "the 4H hexagonal phase's energy over the perovskite one's, in meV per formula unit": {"r²SCAN+rVV10": 638.4, "PBEsol": 555.8, "LDA": 631.3, "HSE06": 519.3, "methods_agree_on_the_sign": "yes"}, "each_phase_in_r²SCAN+rVV10": {"perovskite": {"space_group": "Pnma", "a_b_c_A": [3.984, 3.984, 3.971], "volume_per_formula_unit_A3": 62.96, "mean_bond_A_and_coordination": {"Sm": [2.41, 6.3], "Sc": [2.096, 6.0]}, "framework's_bonds": {"ideal": 24, "lost": 0, "new": 0}, "largest_shift_from_an_ideal_site_A": 0.69, "HSE06_gap_eV": 6.25}, "ilmenite-type": {"space_group": "R-3", "a_b_c_A": [5.604, 5.604, 14.892], "volume_per_formula_unit_A3": 67.5, "mean_bond_A_and_coordination": {"Sm": [2.334, 5.7], "Sc": [2.128, 5.9]}, "framework's_bonds": {"ideal": 12, "lost": 0, "new": 0}, "largest_shift_from_an_ideal_site_A": 0.1, "HSE06_gap_eV": 5.81}, "4H hexagonal": {"space_group": "P31c", "a_b_c_A": [5.626, 5.626, 9.982], "volume_per_formula_unit_A3": 68.4, "mean_bond_A_and_coordination": {"Sm": [2.362, 5.8], "Sc": [2.101, 5.8]}, "framework's_bonds": {"ideal": 24, "lost": 0, "new": 0}, "largest_shift_from_an_ideal_site_A": 1.05, "HSE06_gap_eV": 5.57}}, "run_times": ["a search with the learned potential PET-MAD, 3 runs (10 to 20 atoms): 29 to 123 s each on 16 vCPUs (AMD EPYC).", "PBEsol relaxation in VASP, 6 runs (10 to 20 atoms): 40 to 440 s each on 16 vCPUs (AMD EPYC, Intel Xeon).", "PBEsol forces on displaced atoms in VASP, 2 runs (20 atoms): 784 to 789 s each on 16 vCPUs (AMD EPYC).", "r²SCAN+rVV10 relaxation in VASP, 3 runs (10 to 20 atoms): 383 to 568 s each on 16 vCPUs (AMD EPYC).", "PBEsol permittivity and Born charges by perturbation theory in VASP, 2 runs (20 atoms): 832 to 840 s each on 16 vCPUs (AMD EPYC).", "r²SCAN+rVV10 forces on displaced atoms in VASP, 2 runs (20 atoms): 724 to 849 s each on 16 vCPUs (AMD EPYC).", "r²SCAN+rVV10 relaxation under constant forces in VASP (20 atoms): 546 s on 16 vCPUs (Intel Xeon).", "r²SCAN+rVV10 levels on a fine mesh in VASP (20 atoms): 396 s on 16 vCPUs (AMD EPYC).", "PBEsol relaxation under constant forces in VASP (20 atoms): 174 s on 16 vCPUs (AMD EPYC).", "PBEsol levels on a fine mesh in VASP, 4 runs (10 to 20 atoms): 36 to 229 s each on 16 vCPUs (AMD EPYC, Intel Xeon).", "LDA relaxation in VASP, 3 runs (10 to 20 atoms): 57 to 278 s each on 16 vCPUs (AMD EPYC).", "LDA forces on displaced atoms in VASP (20 atoms): 505 s on 16 vCPUs (AMD EPYC).", "LDA permittivity and Born charges by perturbation theory in VASP (20 atoms): 668 s on 16 vCPUs (AMD EPYC).", "LDA relaxation under constant forces in VASP (20 atoms): 99 s on 16 vCPUs (Intel Xeon).", "LDA levels on a fine mesh in VASP (20 atoms): 295 s on 16 vCPUs (AMD EPYC).", "HSE06 single point in VASP, 3 runs (10 to 20 atoms): 414 to 450 s each on 32 vCPUs (AMD EPYC).", "dielectric-dependent hybrid single point in VASP (20 atoms): 399 s on 32 vCPUs (AMD EPYC).", "r²SCAN+rVV10 permittivity and Born charges in finite fields in VASP (20 atoms): 1,036 s on 32 vCPUs (Intel Xeon)."]}